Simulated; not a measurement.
{"formula": "La2CuIn7", "space_group": "P4mm", "property": "Bader charges", "method": {"name": "r²SCAN, with Bader's analysis of the density", "program": "our DFT code", "known_error": "In our tests on over 100 crystals, our DFT code's and VASP's mean charges of an element differed by 0.01 e in the median, and by about 0.3 e at most, in perchlorates, where our DFT code's match a calculation with all the electrons."}, "notes": ["Sites are numbered by element in the order of the structure's list, and are given only where an element's atoms differ by 0.05 e or more.", "A Bader charge is not an oxidation state: in a salt it's usually smaller, and in an alloy it also counts how the atoms share the space.", "Our own script averages the atoms' charges, and gives any maximum of the density on a bond between two like atoms of a non-metal or metalloid to those atoms.", "Electrons between the atoms, as in an electride, count as an atom's unless the density has a maximum there."], "values": {"mean_charges_e": {"La": 1.44, "Cu": -0.52, "In": -0.34}, "charges_of_unlike_sites_e": {"In1": -0.42, "In2": -0.59, "In3": -0.47, "In4": -0.18, "In5": -0.26}, "mean_basin_volumes_Å3": {"La": 26.5, "Cu": 18.4, "In": 26.7}}, "structure": {"cell": {"a": 4.696, "c": 11.704}, "sites": [["La", "1a", 0, 0, 0], ["La", "1b", 0.5, 0.5, 0.4854], ["Cu", "1a", 0, 0, 0.3618], ["In", "1a", 0, 0, 0.5757], ["In", "1b", 0.5, 0.5, 0.1081], ["In", "1b", 0.5, 0.5, 0.8757], ["In", "2c", 0.5, 0, 0.2593], ["In", "2c", 0.5, 0, 0.7304]], "relaxed_in": "r²SCAN", "starting_structure": "a guess, made by putting other elements into another crystal's structure, and relaxing or resizing it with learned potentials"}, "ground_state": {"method": "r²SCAN", "program": "our DFT code", "energy_above_hull_meV_per_atom": 55, "magnetic_order": "none"}, "run_times": {"this_property": ["Our DFT code, r²SCAN single point with Bader charges (10 atoms, 384 k-points): 40 s on 4 vCPUs (AMD EPYC)."]}}